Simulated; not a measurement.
{"formula": "Sc7Co2S2", "space_group": "Imm2", "property": "orbital make-up of the electronic states", "method": {"name": "r²SCAN, with Löwdin's projections of the states", "program": "our DFT code", "known_error": "In our tests on 61 crystals, our DFT code and VASP agreed within 0.05 eV on a centre and 1 point on a share nine times in ten, but another choice of orbitals often changes a share by 10 to 60% of itself, and typically moves a centre by 0.1 eV, or by 0.3 for an early metal's d and 0.7 for a metal's p."}, "notes": ["Our DFT code projects the states on free atoms' orbitals, made orthogonal by Löwdin's method, and our own script averages over energy, so counts and shares are approximate.", "A shell's centre is the mean energy of the middle 80% of its filled states, over all its element's atoms, and its marks are the means around their 10% and 90% points. Its count includes its share of the bonds, so a formally empty shell has one too.", "Energies are from the Fermi level, and states are counted down to −12 eV, or −17 for Sc 3d and S 3p. A shell may have gaps between its marks, so its centre is a mean and needn't be a level. Weight in a distant band can pull a mark far out, and the centre too.", "Densities of states are of both spins, and are converged to about 5%, except beside narrow peaks and in dips. Those at the Fermi level are averaged over about 0.1 eV, so beside a steep edge they take in its tail.", "The rest of the states lies in shells that aren't named, such as most elements' outer s, or in no orbital, as between the atoms. Most metals' empty p shells aren't projected on, so their neighbours' counts and shares take in part of that weight.", "The d shell of Sc is wide enough to take in part of the neighbours' states, so its weight in the filled states and at the Fermi level can be too high."], "values": {"filled_shells": {"Sc 3d": {"electrons_per_atom": 1.9, "centre_eV": -1.64, "lower_mark_eV": -4.9, "upper_mark_eV": -0.3}, "Co 3d": {"electrons_per_atom": 8.0, "centre_eV": -1.67, "lower_mark_eV": -2.2, "upper_mark_eV": -1.0}, "S 3p": {"electrons_per_atom": 4.8, "centre_eV": -5.09, "lower_mark_eV": -6.1, "upper_mark_eV": -3.2}}, "states_at_the_fermi_level_per_eV_per_atom": 0.58, "mean_states_per_eV_per_atom_in_ranges_from_the_fermi_level": {"−1.5 to 0 eV": 0.85, "−0.3 to 0 eV": 0.67, "0 to 0.3 eV": 0.73, "0 to 1.5 eV": 0.92}, "shares_at_the_fermi_level_percent": {"Sc 3d": 72, "Co 3d": 13, "S 3p": 1, "the rest": 14}, "states_at_the_fermi_level_per_eV_per_atom_of_its_element": {"Sc 3d": 0.66, "Co 3d": 0.41, "S 3p": 0.022}}, "structure": {"cell": {"a": 3.524, "b": 13.634, "c": 8.438}, "sites": [["Sc", "2a", 0, 0, 0], ["Sc", "4d", 0, 0.1218, 0.4065], ["Sc", "4d", 0, 0.3153, 0.6209], ["Sc", "4d", 0, 0.3641, 0.2525], ["Co", "4d", 0, 0.237, 0.9264], ["S", "2a", 0, 0, 0.6544], ["S", "2b", 0, 0.5, 0.7491]], "relaxed_in": "r²SCAN", "starting_structure": "a guess, made by putting other elements into another crystal's structure, and relaxing or resizing it with learned potentials"}, "ground_state": {"method": "r²SCAN", "program": "our DFT code", "energy_above_hull_meV_per_atom": 15, "magnetic_order": "none"}, "notes_on_the_results": {"notes": ["Within 1.5 eV of the Fermi level the density of states, per eV and atom and averaged over about 0.1 eV, is highest (2.72) at the lower end of that range. Within 1.5 eV of the Fermi level it is lowest (0.51) at −1.10 eV."]}, "run_times": {"this_property": ["Our DFT code, r²SCAN single point with density of states (11 atoms, 11×11×11 k-mesh, 20×20×20 k-mesh for the density of states): 3.5 min on 16 vCPUs (AMD EPYC)."]}}